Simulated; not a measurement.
{"material": "R-3c IrF₃(01-12) on Pca2₁ ZrO₂(100)", "family": "junctions of semiconductors and insulators", "design": {"substrate": "ZrO2 Pca2_1", "film": "IrF3", "fit": 1}, "method": "One abrupt interface between two stoichiometric slabs in vacuum, at 0 K, with the film strained to the substrate. Indices are on the axes of each space group's standard setting. Each crystal was relaxed beforehand in r²SCAN+rVV10 in VASP. The learned potential PET-MAD ranked its faces and endings, and with D3 chose the arrangement, and but for magnetic metals and some other magnets set the film's thinning and inner displacements and each slab's far face, which DFT holds as they are. r²SCAN+rVV10 in our DFT code (PAW, 480 eV, dipole correction) relaxed up to 6 Å on each side of the interface, and the same atoms of each slab alone, for up to three pairs of endings. The values are those of the pair with the highest work of separation less the cost of its two cuts, which is the potential's less what the bare slabs gain in DFT. Band edges are those of the unstrained bulk crystals in HSE06, plus any spin–orbit shift from r²SCAN in VASP, lined up by the atoms' potentials in each slab's middle, and followed to the interface along any field there.", "check_against_measurements": {"summary": "The valence offsets were compared with published measurements on 103 pairs, whatever face was measured, and the conduction offsets on 40, many of them derived from measured gaps. They were 0.91 and 0.93 eV off (root mean square). Half of the valence offsets were within 0.38 eV, but 19 missed by over 1 eV, and the worst by 3.9 eV. Sorted afterwards, those with a face that is said to be made neutral by a partly filled plane, or with a warning of a field, did no better than predicting no change, and those with a gap of over 6 eV were about 1.2 eV off. The work and the dipole are unchecked. About a fifth of the library was added after this comparison: most of its magnets, ordered alloys and semimetals, every crystal of over 24 atoms, and those with Pr, Nd or a noble gas.", "properties": {"valence offset": {"bar": "missed, with a mean error in a change of 0.92 eV, against a bar of 0.35 and 1.76 for predicting no change", "least_change_taken_as_resolved": "0.95 eV"}, "conduction offset": {"bar": "missed, with a mean error in a change of 0.70 eV, against a bar of 0.35 and 1.42 for predicting no change", "least_change_taken_as_resolved": "0.95 eV"}}}, "known_limit": "Our DFT code often warns that a k-mesh, which is shifted off Γ, lacks the crystal's symmetry. For 107 bulk crystals with that warning, the HSE06 gaps were within 0.1 eV of VASP's. Its effect on the slabs is untested.", "warnings": ["Nothing tests how far the two crystals would react in time, or whether this interface could be grown. Other faces, endings or oxygen contents can give very different values."], "caution": "Some of these results are doubtful; see the notes after them.", "substrate": {"formula": "ZrO2", "space_group": "Pca2_1", "lattice_lengths_A": [5.272, 5.064, 5.085], "face": "(100)", "cells_in_the_ending": 1, "outer_planes_before_relaxing": "O, O at 0.5 Å, Zr at 1.1 Å, Zr at 1.4 Å (the cut goes through a plane of O₂, and leaves it partly filled, with O)", "on_the_relaxed_bare_face": "each element's outermost atom lies at a depth of 0.0 Å for O and 0.9 Å for Zr", "hse06_gap_eV": 5.5, "r2scan_rvv10_gap_without_spin_orbit_coupling_eV": 4.39, "spin_orbit_coupling_included": true, "bare_ionisation_energy_eV": 8.54, "bare_electron_affinity_eV": 3.04}, "film": {"formula": "IrF3", "space_group": "R-3c", "lattice_lengths_A": [4.888, 4.888, 13.604], "face": "(01-12)", "cells_in_the_ending": 1, "outer_planes_before_relaxing": "F, F₂ at 1.2 Å, Ir₂ at 1.8 Å, F₂ at 2.4 Å (the cut goes through a plane of F₂, and leaves it partly filled, with F)", "on_the_relaxed_bare_face": "each element's outermost atom lies at a depth of 0.0 Å for F and 1.7 Å for Ir", "note": "The lattice lengths are the unstrained crystal's, and the bare levels the strained film's.", "hse06_gap_eV": 3.23, "r2scan_rvv10_gap_without_spin_orbit_coupling_eV": 1.74, "spin_orbit_coupling_included": true, "bare_ionisation_energy_eV": 8.37, "bare_electron_affinity_eV": 5.14}, "fit": "1 cell of IrF₃(01-12) on 1 of ZrO₂(100), with [2-1-10] along [010], in 25.8 Å² and 90 atoms; the film is strained by +3.6% and −4.8% in the plane and +0.4% along its normal", "values": {"valence_offset_eV": 1.21, "conduction_offset_eV": -1.06, "work_of_separation_J_per_m2": 2.37, "shortest_distance_across_A": 2.03, "interface_dipole_eV": 1.04, "alignment": "straddling (type I), with the lower conduction edge in IrF₃ and the higher valence edge in IrF₃"}, "standard_errors": {}, "definitions": {"valence_offset_eV": "The film's valence edge less the substrate's.", "conduction_offset_eV": "The film's conduction edge less the substrate's.", "work_of_separation_J_per_m2": "The energy to part the interface into two relaxed slabs, with the film still strained.", "shortest_distance_across_A": "The shortest distance between an atom of the substrate and one of the film.", "interface_dipole_eV": "How far joining raises the film's levels against the substrate's, from where a common vacuum level puts them."}, "search": ["the learned potential PET-MAD, with D3's dispersion, relaxed 32 placings, and has a work of separation of 2.34 J/m² for this one", "ZrO₂ ends, before relaxing and in one cell of its face, in O, O at 0.5 Å, Zr at 1.1 Å, Zr at 1.4 Å (the cut goes through a plane of O₂, and leaves it partly filled, with O)", "IrF₃ ends, before relaxing and in one cell of its face, in F, F₂ at 1.2 Å, Ir₂ at 1.8 Å, F₂ at 2.4 Å (the cut goes through a plane of F₂, and leaves it partly filled, with F)"], "other_endings": [], "bonding": "shortest distance across 2.03 Å (Ir–O, the film's atom first); contacts within 1.17 times their covalent radii and 0.7 Å of both atoms' shortest: Ir–O 3.9 per nm² at 2.03 Å, F–Zr 11.6 per nm² at 2.24–2.42 Å", "structure": {"cell_A": [[5.064, 0.0, 0.0], [0.0, 5.085, 0.0], [0.0, 0.0, 53.76]], "symbols": "O O Zr Zr O O O O Zr Zr O O O O Zr Zr O O O O Zr Zr O O O O Zr Zr O O O O Zr Zr O O O O Zr Zr O O F F F Ir Ir F F F F F F Ir Ir F F F F F F Ir Ir F F F F F F Ir Ir F F F F F F Ir Ir F F F F F F Ir Ir F F F", "substrate_atoms": 42, "positions_from_the_learned_potential_A": [[0.03, 3.84, 6.98], [2.51, 1.14, 7.16], [1.22, 2.55, 7.93], [3.83, 5.04, 8.09], [2.74, 3.48, 8.79], [0.1, 1.27, 9.04], [0.11, 3.8, 9.58], [2.77, 0.86, 9.91], [3.85, 2.54, 10.53], [1.19, 5.06, 10.82], [2.21, 3.31, 11.41], [4.89, 1.26, 11.83], [4.88, 3.8, 12.15], [2.17, 0.71, 12.62], [1.18, 2.55, 13.16], [3.88, 0.01, 13.48], [2.89, 3.25, 14.02], [0.19, 1.27, 14.55], [0.19, 3.81, 14.73], [2.89, 0.71, 15.26], [3.88, 2.55, 15.79], [1.18, 0.01, 16.12], [2.17, 3.25, 16.65], [4.87, 1.27, 17.18], [4.87, 3.81, 17.37], [2.17, 0.71, 17.89], [1.18, 2.55, 18.43], [3.88, 0.01, 18.75], [2.89, 3.25, 19.29], [0.19, 1.27, 19.81], [0.18, 3.83, 20.02], [2.89, 0.71, 20.56], [3.88, 2.55, 21.08], [1.17, 5.08, 21.38], [2.15, 3.24, 21.87], [4.9, 1.26, 22.42], [4.92, 3.82, 22.69], [2.18, 0.76, 23.26], [1.21, 2.53, 23.74], [3.87, 5.06, 23.98], [2.85, 3.4, 24.35], [4.85, 1.47, 25.1], [0.1, 4.22, 46.78], [2.62, 3.69, 45.8], [3.44, 1.14, 45.81], [4.29, 4.54, 45.11], [1.77, 2.01, 45.12], [0.93, 0.3, 44.47], [0.04, 2.84, 44.47], [2.51, 2.23, 43.29], [3.35, 4.79, 43.29], [5.0, 1.61, 42.13], [0.8, 4.15, 42.12], [1.63, 2.45, 41.48], [4.17, 5.0, 41.48], [3.34, 3.3, 40.83], [2.47, 0.76, 40.83], [5.03, 0.12, 39.67], [0.78, 2.66, 39.67], [2.47, 4.57, 38.5], [3.33, 2.02, 38.51], [4.17, 0.32, 37.86], [1.64, 2.87, 37.86], [0.81, 1.17, 37.22], [5.0, 3.71, 37.22], [2.49, 3.07, 36.06], [3.31, 0.53, 36.06], [5.0, 2.44, 34.89], [0.8, 4.98, 34.9], [1.64, 3.28, 34.25], [4.17, 0.74, 34.25], [3.34, 4.12, 33.61], [2.47, 1.58, 33.61], [5.03, 0.94, 32.45], [0.78, 3.49, 32.45], [2.47, 0.31, 31.28], [3.33, 2.85, 31.29], [4.16, 1.15, 30.64], [1.63, 3.69, 30.64], [0.8, 1.99, 30.0], [4.99, 4.53, 30.0], [2.45, 3.94, 28.8], [3.3, 1.39, 28.86], [4.92, 3.19, 27.7], [0.73, 0.66, 27.64], [1.52, 4.02, 27.04], [4.12, 1.5, 26.98], [3.22, 4.92, 26.3], [2.31, 2.25, 26.5], [0.51, 4.03, 25.26]], "relaxed_positions_A": [[0.03, 3.84, 6.98], [2.51, 1.14, 7.16], [1.22, 2.55, 7.93], [3.83, 5.04, 8.09], [2.74, 3.48, 8.79], [0.1, 1.27, 9.04], [0.11, 3.8, 9.58], [2.77, 0.86, 9.91], [3.85, 2.54, 10.53], [1.19, 5.06, 10.82], [2.21, 3.31, 11.41], [4.89, 1.26, 11.83], [4.88, 3.8, 12.15], [2.17, 0.71, 12.62], [1.18, 2.55, 13.16], [3.88, 0.01, 13.48], [2.89, 3.25, 14.02], [0.19, 1.27, 14.55], [0.19, 3.81, 14.73], [2.89, 0.71, 15.26], [3.88, 2.55, 15.79], [1.18, 0.01, 16.12], [2.17, 3.25, 16.65], [4.87, 1.27, 17.18], [4.87, 3.81, 17.37], [2.17, 0.71, 17.89], [1.18, 2.55, 18.43], [3.88, 0.01, 18.75], [2.89, 3.25, 19.29], [0.19, 1.27, 19.8], [0.18, 3.82, 20.02], [2.89, 0.7, 20.56], [3.88, 2.54, 21.08], [1.18, 5.07, 21.38], [2.16, 3.24, 21.87], [4.9, 1.25, 22.42], [4.92, 3.81, 22.69], [2.18, 0.75, 23.26], [1.2, 2.51, 23.75], [3.87, 5.04, 23.98], [2.84, 3.39, 24.37], [4.86, 1.44, 25.09], [0.1, 4.27, 46.76], [2.63, 3.75, 45.78], [3.45, 1.2, 45.79], [4.3, 4.6, 45.08], [1.77, 2.07, 45.09], [0.93, 0.36, 44.45], [0.05, 2.9, 44.45], [2.52, 2.29, 43.27], [3.36, 4.85, 43.27], [5.0, 1.66, 42.11], [0.81, 4.21, 42.1], [1.64, 2.51, 41.46], [4.17, 5.05, 41.46], [3.34, 3.36, 40.81], [2.48, 0.82, 40.81], [5.03, 0.18, 39.65], [0.78, 2.72, 39.65], [2.47, 4.62, 38.48], [3.34, 2.08, 38.49], [4.17, 0.38, 37.84], [1.64, 2.92, 37.84], [0.81, 1.23, 37.2], [5.01, 3.77, 37.2], [2.5, 3.13, 36.04], [3.31, 0.59, 36.04], [5.0, 2.49, 34.87], [0.81, 5.03, 34.88], [1.64, 3.34, 34.23], [4.17, 0.79, 34.23], [3.34, 4.18, 33.59], [2.48, 1.64, 33.59], [5.03, 1.0, 32.43], [0.78, 3.55, 32.43], [2.47, 0.36, 31.26], [3.34, 2.9, 31.27], [4.17, 1.21, 30.62], [1.64, 3.75, 30.62], [0.81, 2.04, 29.98], [4.99, 4.58, 29.98], [2.47, 3.99, 28.79], [3.29, 1.44, 28.85], [4.92, 3.2, 27.71], [0.74, 0.67, 27.64], [1.52, 4.03, 27.03], [4.13, 1.52, 26.98], [3.22, 4.93, 26.31], [2.3, 2.25, 26.52], [0.5, 4.0, 25.27]], "largest_force_eV_per_A": 0.061}, "notes_on_the_results": {"warnings": ["ZrO₂'s bare levels, and so the dipole, are those of its partly filled plane, and may be far from a real surface's. So may the line-up, where the crystals hardly bond.", "Alone, the slab of IrF₃ has states deep in its gap, as a face that isn't fully reconstructed does. Its bare levels, the dipole and the work may therefore be far from a real surface's, and so may the line-up where the crystals hardly bond."]}, "run_times": ["structure search with the learned potential PET-MAD and D3 (90 atoms): 277 s on 16 vCPUs (AMD EPYC).", "r²SCAN+rVV10 potentials and edges of a bulk crystal in our DFT code, 2 runs (8 to 12 atoms): 5 to 8 s each on 16 vCPUs (AMD EPYC, Intel Xeon).", "HSE06 band edges of a bulk crystal in our DFT code, 2 runs (8 to 12 atoms): 8 to 9 s each on 16 vCPUs (AMD EPYC).", "r²SCAN+rVV10 relaxation of a slab in our DFT code, 3 runs (42 to 90 atoms): 34 to 210 s each on 16 vCPUs (AMD EPYC, Intel Xeon).", "r²SCAN+rVV10 single point of a slab in our DFT code, 3 runs (42 to 90 atoms): 11 to 89 s each on 16 vCPUs (AMD EPYC, Intel Xeon)."]}